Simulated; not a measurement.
{"formula": "Sc10Ga3Ge3", "space_group": "P-62m", "property": "a calculation that gave no result", "of": {"calculation": "magnetocrystalline anisotropy", "settings": {"functional": "r2SCAN", "self-consistent": false}}, "method": {"name": "magnetocrystalline anisotropy, for the crystal as relaxed in r²SCAN", "program": "dft"}, "caution": "The crystal's structure or ground state is in some doubt; see the notes after the results.", "structure": {"cell": {"a": 7.966, "c": 5.992}, "sites": [["Sc", "3f", 0.2419, 0, 0], ["Sc", "3g", 0.7582, 0, 0.5], ["Sc", "4h", "1/3", "2/3", 0.2465], ["Ga", "3f", 0.6034, 0, 0], ["Ge", "3g", 0.3956, 0, 0.5]], "relaxed_in": "r²SCAN", "starting_structure": "a guess, made by putting other elements into another crystal's structure, and relaxing or resizing it with learned potentials"}, "ground_state": {"method": "r²SCAN", "program": "dft", "energy_above_hull_meV_per_atom": 0, "magnetic_order": "ferromagnetic", "kind_of_order_is_decided_in_this_method": false}, "notes_on_the_results": {"notes": ["The anisotropy is not settled, since the spins' response to spin–orbit coupling could not be solved.", "The remaining notes are on the crystal's structure and ground state.", "The magnetic order is undecided, since the lowest states are too close to rank with confidence. DFT often gives a metal weak moments that the real one lacks, so this one's may not be real."]}, "run_times": {"this_calculation": ["r²SCAN single point with force-theorem magnetic anisotropy, stopped by an error (16 atoms, 175 k-points, spin-polarised): 74 s on 16 vCPUs (AMD EPYC)."]}}